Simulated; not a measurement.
{"formula": "Fr2KInSb2", "space_group": "Ibam", "property": "Bader charges", "method": {"name": "r²SCAN+rVV10, with Bader's analysis of the density", "program": "our DFT code", "known_error": "In our tests on over 100 crystals, our DFT code's and VASP's mean charges of an element differed by 0.01 e in the median, and by about 0.3 e at most, in perchlorates, where our DFT code's match a calculation with all the electrons."}, "notes": ["A Bader charge is not an oxidation state: in a salt it's usually smaller, and in an alloy it also counts how the atoms share the space.", "Our own script averages the atoms' charges, and gives any maximum of the density on a bond between two like atoms of a non-metal or metalloid to those atoms.", "The values leave out spin–orbit coupling.", "The remaining notes are on the crystal's structure and ground state.", "Nearly all the compounds of Fr from which the hull is built are copies of like elements' compounds, so a missing competing phase is likelier than usual.", "Without spin–orbit coupling, a narrow gap in r²SCAN+rVV10 of a compound of Sb, Te, Hg or Tl can be too wide as well as too narrow.", "With spin–orbit coupling a gap in r²SCAN+rVV10 is usually too narrow, so it needn't be nearer the real one than the gap without."], "structure": {"cell": {"a": 7.941, "b": 17.101, "c": 7.589}, "sites": [["Fr", "8j", 0.2594, 0.3276, 0], ["K", "4a", 0, 0, 0.25], ["In", "4b", 0.5, 0, 0.25], ["Sb", "8j", 0.1958, 0.5937, 0]], "relaxed_in": "r²SCAN+rVV10", "starting_structure": "a guess, made by putting other elements into another crystal's structure, with its cell estimated from like compounds, by learned potentials and a fit to DFT's volumes"}, "values": {"mean_charges_e": {"Fr": 0.69, "K": 0.72, "In": 0.4, "Sb": -1.25}, "mean_basin_volumes_Å3": {"Fr": 49.4, "K": 22.4, "In": 26.0, "Sb": 54.4}}, "ground_state": {"method": "r²SCAN+rVV10", "program": "our DFT code", "energy_above_hull_meV_per_atom": 0, "magnetic_order": "none"}, "run_times": {"this_property": ["Our DFT code, r²SCAN+rVV10 single point with Bader charges (12 atoms, 75 k-points): 2.2 min on 4 vCPUs (Intel Xeon)."]}}